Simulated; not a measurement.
{"formula": "Ti5SiSb3", "space_group": "P6_3/mcm", "property": "orbital make-up of the electronic states", "method": {"name": "r²SCAN, with Löwdin's projections of the states", "program": "our DFT code", "known_error": "In our tests on 61 crystals, our DFT code and VASP agreed within 0.05 eV on a centre and 1 point on a share nine times in ten, but another choice of orbitals often changes a share by 10 to 60% of itself, and typically moves a centre by 0.1 eV, or by 0.3 for an early metal's d and 0.7 for a metal's p."}, "notes": ["Our DFT code projects the states on free atoms' orbitals, made orthogonal by Löwdin's method, and our own script averages over energy, so counts and shares are approximate.", "A shell's centre is the mean energy of the middle 80% of its filled states, over all its element's atoms, and its marks are the means around their 10% and 90% points. Its count includes its share of the bonds, so a formally empty shell has one too.", "Energies are from the Fermi level, and states are counted down to −17 eV. A shell may have gaps between its marks, so its centre is a mean and needn't be a level. Weight in a distant band can pull a mark far out, and the centre too.", "Densities of states are of both spins, and are converged to about 5%, except beside narrow peaks and in dips. Those at the Fermi level are averaged over about 0.1 eV, so beside a steep edge they take in its tail.", "The rest of the states lies in shells that aren't named, such as most elements' outer s, or in no orbital, as between the atoms. Most metals' empty p shells aren't projected on, so their neighbours' counts and shares take in part of that weight.", "These states are calculated without spin–orbit coupling, which would split Sb 5p."], "values": {"filled_shells": {"Ti 3d": {"electrons_per_atom": 3.1, "centre_eV": -2.0, "lower_mark_eV": -5.4, "upper_mark_eV": -0.4}, "Si 3p": {"electrons_per_atom": 3.0, "centre_eV": -3.74, "lower_mark_eV": -7.8, "upper_mark_eV": -1.5}, "Sb 5s": {"electrons_per_atom": 1.5, "centre_eV": -10.69, "lower_mark_eV": -12.0, "upper_mark_eV": -7.2}, "Sb 5p": {"electrons_per_atom": 3.6, "centre_eV": -4.2, "lower_mark_eV": -6.5, "upper_mark_eV": -2.2}}, "states_at_the_fermi_level_per_eV_per_atom": 0.5, "mean_states_per_eV_per_atom_in_ranges_from_the_fermi_level": {"−1.5 to 0 eV": 0.61, "−0.3 to 0 eV": 0.53, "0 to 0.3 eV": 0.56, "0 to 1.5 eV": 1.01}, "shares_at_the_fermi_level_percent": {"Ti 3d": 88, "Sb 5p": 4, "Si 3p": 1, "the rest": 6}, "states_at_the_fermi_level_per_eV_per_atom_of_its_element": {"Ti 3d": 0.8, "Si 3p": 0.062, "Sb 5s": 0.006, "Sb 5p": 0.058}}, "structure": {"cell": {"a": 8.185, "c": 5.476}, "sites": [["Ti", "4d", "1/3", "2/3", 0], ["Ti", "6g", 0.2606, 0, 0.25], ["Si", "2b", 0, 0, 0], ["Sb", "6g", 0.6057, 0, 0.25]], "relaxed_in": "r²SCAN", "starting_structure": "a guess, made by putting other elements into another crystal's structure, and relaxing or resizing it with learned potentials"}, "ground_state": {"method": "r²SCAN", "program": "our DFT code", "energy_above_hull_meV_per_atom": 13, "magnetic_order": "none"}, "notes_on_the_results": {"notes": ["Within 1.5 eV of the Fermi level the density of states, per eV and atom and averaged over about 0.1 eV, is highest (1.44) at +0.85 eV. Within 1.5 eV of the Fermi level it is lowest (0.32) at −1.45 eV."]}, "run_times": {"this_property": ["Our DFT code, r²SCAN single point with density of states (18 atoms, 175 k-points, 1,200-point k-mesh for the density of states): 30 s on 16 vCPUs (AMD EPYC)."]}}